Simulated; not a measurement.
{"property": "nucleation of a metal on a surface: a small cluster, flat against heaped", "metal": "Sb", "atoms": 4, "substrate": "bare ZrN(100)", "series": ["Sb clusters on bare ZrN(100), by the number of atoms", "Clusters of 4 atoms on bare ZrN(100), by the metal", "Clusters of 4 Sb atoms, by the substrate"], "slab": "The slab was cut from the bulk crystal, with 4 atomic layers. The lowest 2 are held at the bulk's places. Its cell has 104 atoms. ", "method": "Plane-wave PAW DFT, with a dipole correction, a 3×3 k-mesh and 0.15 eV of Gaussian smearing, from which the energies are extrapolated to none. r²SCAN+rVV10 (cutoff 510 eV) chose the structures. RPBE (510 eV) and PBEsol (510 eV) relaxed those again wherever they give a value, with no wider search. All are on r²SCAN+rVV10's lattice. In the DFT code each final energy had a search for lower electronic states with collinear spins, which doesn't try every magnetic order. There is no spin–orbit, zero-point or thermal term, and no vibrations were calculated. The free atom is in each method's lowest state, which needn't be the real atom's.", "search": "The learned potentials PET-MAD-S v1.6.0 and PET-OMat-S v1.0.0 (with D3) and a third one relaxed 470 random, grown and altered starts, and any that split or came within 4.3 Å of its periodic image was dropped. r²SCAN+rVV10 at 450 eV on a 2×2 k-mesh shifted off Γ began to relax 20 of their low structures, and went on with 5, of which 2 had the full settings. A potential also chose some of the relaxations' steps, but every structure here ends on DFT's own forces (at most 0.06 eV/Å, or 0.08 in the other relaxed methods).", "definitions": "A cluster is heaped if an atom sits on top of others, or stands over 1.2 Å above one and clearly further from the slab, so an upright one counts. Any other is called flat, and can be tilted, puckered or even three-dimensional. Either may be a saddle. One under which a bond of the slab has parted counts apart, as reacted. Reactions, alloying and defects weren't searched for. But for their difference, the energies are of the lower of flat and heaped, and a positive binding is a gain.", "known_errors": "This method missed our own marks against measurements. In r²SCAN+rVV10, dimers' binding on metals had a median error of 47% (0.09 eV; always guessing the measured median gives 34%), too strong in 6 of 14, with the right sign in 10 of 11 changes over 0.1 eV. Lone atoms' binding, nearly all on metals, had a median error of 26% (0.53 eV; always guessing the measured median gives 15%), too strong in 21 of 26, with the right sign in 48 of 62 changes over 0.1 eV. Whether the flat cluster of six is the lower gave the observed wetting in 50 of 59 pairs, and wrongly said 'wets' in 9 and 'does not wet' in 0, while guessing that metals alone are wetted gets 50. No nitride, silica or passivated face was among these. A search of twice the effort from another seed, on 25 random pairs of this sort, ended over 0.1 eV lower for 8 of 129 structures and as much higher for 1 (by at most 1.2 eV, or 11% of that one's binding against free atoms). It found 6 forms that the first hadn't, and missed 3. With a denser mesh (and a metal one layer thicker) or a wider sheet, the binding per atom of 12 clusters of four against free atoms moved by at most 0.09 eV (2%). Heaped less flat moved by at most 0.11 eV (10% of its mean size), but for one case whose new search missed the lowest heap, by 2.0 eV.", "doubts": ["Some of these results are doubtful; see the notes after them."], "energies_eV": {"heaped less flat, for the whole cluster (positive if flat is lower)": {"r²SCAN+rVV10": 0.76, "RPBE": 0.82, "PBEsol": 0.66}, "binding per atom, against lone adatoms": {"r²SCAN+rVV10": -0.08, "RPBE": 0.15, "PBEsol": -0.08}, "binding of the last atom, against a lone adatom": {"r²SCAN+rVV10": 0.29, "RPBE": 0.48, "PBEsol": 0.28}, "binding per atom, against free atoms": {"r²SCAN+rVV10": 3.4, "RPBE": 2.73, "PBEsol": 3.43}, "binding against two clusters, of 2 and 2 atoms": {"r²SCAN+rVV10": 0.61, "RPBE": 0.97, "PBEsol": 1.11}}, "agreement_on_the_sign": {"heaped less flat, for the whole cluster (positive if flat is lower)": "all 3 methods agree", "binding per atom, against lone adatoms": "the methods disagree"}, "structures_in_r²SCAN+rVV10": {"surface_cell_ang": [[11.67, 0.0], [0.0, 11.67]], "flat": {"shape": "planar", "raised_atoms": 0, "distances_between_neighbours_ang": [2.84, 2.84, 2.84, 2.84], "each_atom's_nearest_in_the_slab_ang": ["Zr 3.12, Zr 3.13, N 3.46, N 3.46", "Zr 3.12, Zr 3.13, N 3.46, N 3.46", "Zr 3.12, Zr 3.13, N 3.46, N 3.46", "Zr 3.12, Zr 3.13, N 3.46, N 3.46"], "heights_over_the_clean_slab's_highest_atom_but_H_ang": [2.86, 2.86, 2.86, 2.86], "largest_move_of_a_slab_atom_but_H_ang": 0.6, "bader_charge_e": -1.71, "atoms'_Hirshfeld_moments_muB": [0.0, 0.0, 0.0, 0.0], "moment_of_the_cell_muB": 0.0, "work_function_eV": 3.97, "binding_within_the_cluster_lifted_off_and_frozen_eV": 7.13, "binding_of_that_frozen_cluster_to_the_slab_eV": 6.48, "distance_to_its_periodic_image_ang": 8.6, "atoms_from_its_middle_ang": ["Sb -1.11 -1.67 0.00", "Sb 1.67 -1.11 0.00", "Sb -1.67 1.11 0.00", "Sb 1.11 1.67 0.00"], "nearest_slab_atoms_ang": ["Zr -1.78 -2.67 -2.88", "Zr 2.67 -1.78 -2.88", "Zr -2.67 1.78 -2.88", "Zr 1.78 2.67 -2.88", "Zr 0.00 0.00 -2.40", "N 0.45 -2.26 -3.03", "N -2.26 -0.45 -3.03", "N 2.26 0.45 -3.03", "N -0.45 2.26 -3.03"]}, "heaped": {"shape": "three-dimensional", "raised_atoms": 1, "distances_between_neighbours_ang": [2.86, 2.87, 2.88, 3.48, 3.48], "each_atom's_nearest_in_the_slab_ang": ["N 2.93, Zr 2.99, Zr 3.02", "N 4.49", "N 2.77, Zr 3.00, Zr 3.00", "N 2.93, Zr 2.99, Zr 3.02"], "heights_over_the_clean_slab's_highest_atom_but_H_ang": [2.55, 4.28, 2.47, 2.55], "largest_move_of_a_slab_atom_but_H_ang": 0.27, "bader_charge_e": -1.92, "atoms'_Hirshfeld_moments_muB": [0.0, 0.0, 0.0, 0.0], "moment_of_the_cell_muB": 0.0, "work_function_eV": 4.3, "binding_within_the_cluster_lifted_off_and_frozen_eV": 6.12, "binding_of_that_frozen_cluster_to_the_slab_eV": 6.73, "distance_to_its_periodic_image_ang": 8.2, "atoms_from_its_middle_ang": ["Sb -0.61 -2.31 -0.41", "Sb 0.28 -0.18 1.32", "Sb -1.56 1.04 -0.49", "Sb 1.89 1.45 -0.41"], "nearest_slab_atoms_ang": ["N -2.17 1.44 -3.17", "N 2.42 2.36 -3.15", "N -1.25 -3.14 -3.15", "Zr 2.80 0.08 -2.91", "Zr 1.01 -2.61 -2.91", "Zr 0.13 1.84 -2.84", "Zr -1.65 -0.83 -2.83"]}}, "lone_adatom": {"binding_against_the_free_atom_eV": {"r²SCAN+rVV10": 3.49, "RPBE": 2.58, "PBEsol": 3.51}, "in_r²SCAN+rVV10": {"each_atom's_nearest_in_the_slab_ang": ["N 2.18"], "heights_over_the_clean_slab's_highest_atom_but_H_ang": [2.0], "largest_move_of_a_slab_atom_but_H_ang": 0.18, "bader_charge_e": -0.51, "atoms'_Hirshfeld_moments_muB": [0.0], "moment_of_the_cell_muB": 0.0, "work_function_eV": 2.75}}, "free_atom's_unpaired_electrons": {"r²SCAN+rVV10": 3.0, "RPBE": 3.0, "PBEsol": 3.0}, "clean_slab_in_r²SCAN+rVV10": {"work_function_eV": 2.29}, "other_runs": "Those of the lone adatom, the clean slab and the other references are in this pair's record of two atoms, and each smaller cluster's in its own.", "notes_on_the_results": {"doubts": ["The program questioned the state or energy of the heaped cluster of 3 in r²SCAN+rVV10 (density_in_vacuum), the heaped cluster of 3 in RPBE (density_in_vacuum), the heaped cluster of 3 in PBEsol (density_in_vacuum), the heaped cluster in r²SCAN+rVV10 (density_in_vacuum) and the heaped cluster in RPBE (density_in_vacuum)."]}, "run_times": ["relaxations with a learned potential, and not DFT, 5 runs (108 atoms): 1 to 15 s each on one shared H100.", "search for a cluster's structures on the learned potential PET-MAD-S v1.6.0 (108 atoms): 583 s on 8 vCPUs (AMD EPYC).", "search for a cluster's structures on the learned potential PET-OMat-S v1.0.0 (108 atoms): 374 s on 8 vCPUs (AMD EPYC).", "r²SCAN+rVV10 points of a first look at a cluster, in the DFT code, 9 runs (108 atoms): 94 to 317 s each on 8 vCPUs (AMD EPYC, Intel Xeon).", "r²SCAN+rVV10 points of a first look at a cluster (first steps chosen on PET-MAD-S v1.6.0, corrected to them), in the DFT code, 5 runs (108 atoms): 141 to 359 s each on 8 vCPUs (AMD EPYC, Intel Xeon).", "r²SCAN+rVV10 points of a first look at a cluster (first steps chosen on PET-OMat-S v1.0.0, corrected to them), in the DFT code, 6 runs (108 atoms): 103 to 241 s each on 8 vCPUs (AMD EPYC, Intel Xeon).", "r²SCAN+rVV10 points that relax a cluster (first steps chosen on PET-OMat-S v1.0.0, corrected to them), in the DFT code, 3 runs (108 atoms): 213 to 258 s each on 8 vCPUs (AMD EPYC, Intel Xeon).", "r²SCAN+rVV10 points that relax a cluster, with the search for lower states (first steps chosen on PET-OMat-S v1.0.0, corrected to them), in the DFT code, 2 runs (108 atoms): 826 to 3,563 s each on 32 vCPUs (AMD EPYC, Intel Xeon).", "RPBE points that relax a cluster, with the search for lower states (first steps chosen on PET-OMat-S v1.0.0, corrected to them), in the DFT code, 2 runs (108 atoms): 229 to 418 s each on 32 vCPUs (AMD EPYC).", "PBEsol points that relax a cluster, with the search for lower states (first steps chosen on PET-OMat-S v1.0.0, corrected to them), in the DFT code, 2 runs (108 atoms): 222 to 252 s each on 32 vCPUs (AMD EPYC).", "r²SCAN+rVV10 single points of a cluster lifted off its slab, with the search for lower states, in the DFT code, 2 runs (4 atoms): 161 to 216 s each on 8 vCPUs (Intel Xeon)."]}